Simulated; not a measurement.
{"property": "local vibrational modes of a defect", "host": "wurtzite ZnO", "formula": "ZnO", "defect": "P on a site of Zn", "symbol": "P_Zn", "charge": "+3", "space_group_of_the_host": "P6_3mc", "series": ["Local modes of an atom on a site of Zn in wurtzite ZnO", "Local modes of P_Zn in wurtzite ZnO, by charge", "Local modes of P_Zn(+3) across hosts"], "method": "Every value is calculated by DFT, and not measured, in the plane-wave PAW program VASP 6.6.1, and is in the meta-GGA r²SCAN unless it's under another method's name. The cell has 72 sites, on the lattice of r²SCAN in our DFT code, with one mean-value k-point, a cutoff of 500 eV and the PAW files O_GW_new, P_GW and Zn_GW. Its charge has a uniform background, and its forces no correction for that. Each run began with a rough one in PBEsol, from neutral atoms, whose mismatch in charge can set off a BRMIX warning there. The form and spin that it starts from were the lowest at this charge in HSE06, in a search of many sites, shapes and spins in our DFT code, in which this charge is stable for some Fermi levels. That leaves out states whose carrier spreads into the host's bands. Such a search misses a lower form in about 4% of cases. r²SCAN relaxed that start, and moved the light atom (P#1) by ±0.02 Å along three axes. The other force constants began as the perfect supercell's in r²SCAN, with guessed springs for new bonds. Those that a local mode needs were then calculated, by further moves along it, until at least 95% of it lay along calculated moves. That analysis is by our own code. To compare methods, the screened hybrid HSE06 and the GGAs PBEsol and RPBE were each set to relax the defect in that cell, and to move it there along the highest of those modes, up to three (only the highest of a degenerate set), allowing for a small change in their shape. All keep that one lattice. Each method's own would change its values. There is no dispersion term, spin–orbit coupling, temperature or zero-point expansion of the lattice.", "lab_check": "For modes of heavier atoms, r²SCAN passed a check against 45 measured lines in semiconductors, with none in an oxide. It found no mode for one. Its harmonic values of the rest were 2.0% off on average and 9% at worst, and its changes between defects in one host were 8% off, with the right sign in 269 of the 270 that were over 3%. HSE06 was about 2% off, and PBEsol and RPBE 3 to 4% too low. Over both H and heavier atoms, 45 isotope shifts were 4.6% off. Most of the measured lines were read in abstracts, reviews and tables, and no mode in a gap of the host's bands was among them.", "known_error": "In 95 defects in oxides, nitrides and other crystals with wide gaps, a cell of about twice this size changed local modes by 0.5% on average and 2.6% at most, but for one that relaxed otherwise. A 2×2×2 k-mesh changed those of about 120 defects by 0.2% on average and 3% at most. Harder PAW files at 950 eV changed 115 defects' modes by 0.5% on average and 7% at most. Moving every atom changed three defects' by at most 0.2%. A mode near a band's edge can count as local in one cell and not in another, and one can be missed if it's weakly localised, above all in a gap, or if it lies mostly on a displaced neighbour. Under 1,000 cm⁻¹ HSE06's values, which come from its forces, are now and then rough. ", "definitions": "A local mode here lies outside the perfect crystal's phonon bands (over 1% above their top, or in a gap and 2.5% clear of them), and has at least 30% of its kinetic energy on the light atoms and their neighbours. The defect's other atoms may have modes of their own, which are given apart, and only where they were calculated and lie over 2% above the bands. The point group is that of the atoms within about 3 Å of the defect, to 0.05 Å. Modes that it makes degenerate are given as one, at their mean, since the cell's shape and its k-points can split them, and can lower the point group too. Wavenumbers are harmonic unless they're called anharmonic, and are for each element's commonest isotope. Whether a mode shows in infrared absorption or Raman scattering isn't calculated. A light atom's force constants and own wavenumbers are with every other atom held, along its three principal axes, and aren't lines of a spectrum. Its quartiles are those of the wavenumbers among which its kinetic energy along that axis is shared once all atoms move. Inside the host's bands these are rough, since they rest mostly on the perfect crystal's force constants, and are no sharp lines. A small v is a vacancy.", "notes": ["The partly guessed force constants suggest a further mode above the host's bands, on the defect's other atoms. It wasn't calculated, and may be false."], "structure_in_r²SCAN": {"shape": "One P lies on a 4-fold site of Zn, with 4 O at 1.57 Å.", "point_group": "C3v", "atoms_Å": {"P#1": "0.000 0.000 0.000", "O#2": "-1.281 -0.741 -0.514", "O#3": "1.284 -0.739 -0.513", "O#4": "-0.001 1.481 -0.516", "O#5": "0.000 0.003 1.571"}, "largest_force_left_eV/Å": 0.006}, "electrons_in_r²SCAN": {"net_spin_μB": 0, "least_gap_within_one_spin_at_the_k_point_eV": 2.24, "energies_of_other_net_spins_above_it_unrelaxed_eV": {"2 μB": 2.23}}, "top_of_the_host's_phonon_bands_in_r²SCAN": "584 cm⁻¹, from the force constants of a perfect cell of 140 sites. Those lack the long-range field of the longest longitudinal optical waves, which may lie higher, or in a gap. Without that field a gap among the optical bands can also close, and a mode in it then isn't listed.", "local_modes": [{"r²SCAN_wavenumber_cm⁻¹": 938, "degeneracy": 2, "split_in_this_cell_into_cm⁻¹": [940, 936], "lies": "61% above the host's phonon bands", "shares_of_its_kinetic_energy": {"P#1": 0.46, "O#4": 0.18, "O#2": 0.18, "O#3": 0.16}, "by_method_cm⁻¹": {"r²SCAN": 940, "HSE06": 968, "PBEsol": 910, "RPBE": 920}, "methods'_range_as_%_of_their_mean": 6.2}, {"r²SCAN_wavenumber_cm⁻¹": 922, "degeneracy": 1, "lies": "58% above the host's phonon bands", "motion": "It mainly stretches O#5–P#1.", "shares_of_its_kinetic_energy": {"P#1": 0.45, "O#5": 0.37, "O#3": 0.08, "O#2": 0.06, "O#4": 0.03}, "moves_for_a_longest_of_1": {"P#1": "0.04 -0.10 -0.79", "O#2": "0.31 0.18 0.17", "O#3": "-0.37 0.22 0.19", "O#4": "0.00 -0.23 0.13", "O#5": "0.00 0.01 1.00"}, "changes_of_bonds_with_those_moves": {"P#1–O#2": -0.67, "P#1–O#3": -0.8, "P#1–O#4": -0.43, "P#1–O#5": 1.79}, "direction_of_P#1's_move": "7° from the c axis", "isotopes_in_r²SCAN": [{"change": "¹⁸O in place of ¹⁶O at O#5", "wavenumber_cm⁻¹": 907, "shift_cm⁻¹": -14.7}], "by_method_cm⁻¹": {"r²SCAN": 922, "HSE06": 954, "PBEsol": 899, "RPBE": 909}, "methods'_range_as_%_of_their_mean": 6.0}, {"r²SCAN_wavenumber_cm⁻¹": 863, "degeneracy": 1, "lies": "48% above the host's phonon bands", "motion": "It's mostly a motion of other atoms, with under a tenth of its kinetic energy on P#1.", "shares_of_its_kinetic_energy": {"O#5": 0.27, "O#4": 0.25, "O#3": 0.24, "O#2": 0.23}, "moves_for_a_longest_of_1": {"O#2": "-0.76 -0.44 -0.30", "O#3": "0.77 -0.44 -0.31", "O#4": "0.00 0.90 -0.32", "O#5": "0.00 0.00 1.00"}, "changes_of_bonds_with_those_moves": {"P#1–O#2": 0.9, "P#1–O#3": 0.93, "P#1–O#4": 0.95, "P#1–O#5": 1.03}, "by_method_cm⁻¹": {"r²SCAN": 863, "HSE06": 890, "PBEsol": 830, "RPBE": 843}, "methods'_range_as_%_of_their_mean": 6.9}], "light_atoms_in_r²SCAN": [{"atom": "P#1", "neighbours_Å": {"O#2": 1.566, "O#3": 1.567, "O#4": 1.568, "O#5": 1.571}, "principal_axes": [{"axis": "1.00 -0.04 0.03", "force_constant_eV/Å²": 54.7, "own_wavenumber_cm⁻¹": 693, "quartiles_cm⁻¹": [180, 570, 940]}, {"axis": "0.05 0.98 -0.20", "force_constant_eV/Å²": 54.4, "own_wavenumber_cm⁻¹": 691, "quartiles_cm⁻¹": [180, 550, 940]}, {"axis": "-0.03 0.20 0.98", "force_constant_eV/Å²": 51.9, "own_wavenumber_cm⁻¹": 675, "quartiles_cm⁻¹": [190, 560, 920]}]}], "bonds_by_method_Å": {"mean from P#1 to O#2, O#3, O#4 and O#5": {"r²SCAN": 1.568, "HSE06": 1.563, "PBEsol": 1.581, "RPBE": 1.58}}, "host_crystal": {"primitive_cell_Å": ["3.2354 0.0000 0.0000", "-1.6177 2.8020 0.0000", "0.0000 0.0000 5.2115"], "supercell_matrices": {"72 sites": [[-1, -3, -1], [1, 3, -1], [3, 0, -1]]}}, "run_times": ["r²SCAN relaxation, force constants and local modes, in VASP, in the small cell (72 atoms): 10,661 s on 16 vCPUs (Intel Xeon).", "HSE06 relaxation and displacements, in VASP, in the small cell (72 atoms): 3,605 s on 32 vCPUs (AMD EPYC).", "PBEsol relaxation and displacements, in VASP, in the small cell (72 atoms): 549 s on 16 vCPUs (AMD EPYC).", "RPBE relaxation and displacements, in VASP, in the small cell (72 atoms): 1,215 s on 16 vCPUs (Intel Xeon).", "r²SCAN single point at another spin, in VASP, in the small cell (72 atoms): 262 s on 16 vCPUs (AMD EPYC)."]}